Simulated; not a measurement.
{"material": "Pm-3m TmAu(110) on P4₂/nmc ZrO₂(001)", "family": "metals on semiconductors and insulators", "design": {"substrate": "ZrO2 P4_2/nmc", "film": "TmAu", "fit": 1}, "method": "One abrupt interface between two stoichiometric slabs in vacuum, at 0 K, with the film strained to the substrate. Indices are on the axes of each space group's standard setting. Each crystal was relaxed beforehand in r²SCAN+rVV10 in VASP. The learned potential PET-MAD ranked its faces and endings, and with D3 chose the arrangement, and but for magnetic metals and some other magnets set the film's thinning and inner displacements and each slab's far face, which DFT holds as they are. r²SCAN+rVV10 in our DFT code (PAW, 480 eV, dipole correction) relaxed up to 6 Å on each side of the interface, and the same atoms of each slab alone, for up to three pairs of endings. The values are those of the pair with the highest work of separation less the cost of its two cuts, which is the potential's less what the bare slabs gain in DFT. Band edges are those of the unstrained bulk crystals in HSE06, plus any spin–orbit shift from r²SCAN in VASP, lined up by the atoms' potentials in each slab's middle, and followed to the interface along any field there.", "check_against_measurements": {"summary": "The barriers were compared with published measurements on 249 pairs, whatever face was measured and with a pair's two barriers related by its measured gap, and were 0.45 eV off for electrons and 0.53 for holes (root mean square), with the largest misses on wide gaps. Their differences between two substrates under one metal beat predicting none, though for electrons only narrowly without the gaps of over 5 eV, but those between two metals on one substrate didn't: they were 0.44 eV off against 0.38, though 70% of those measured at 0.2 eV or more had the right sign. The works were compared with those of 62 pairs, mostly from liquid drops on ceramics or glass and then raised by 28% (the median by which the solid metals' calculated surface energies exceed their liquids' measured surface tensions), and were 0.76 J/m² too high on average, most of all on nitrides, SiC and diamond, and their differences were worse than predicting none (1.04 against 0.54 J/m²). The dipole is unchecked. Where two metals' barriers were calculated to differ by 0.65 eV or more, the measured difference was typically a third of that, so a ranking of metals is the calculation's, and may not hold in real contacts. The 25 electron barriers that were calculated at 0.6 eV or less, with 1.5 eV or more for holes, were 0.5 eV too low on average. About a fifth of the library was added after this comparison: most of its magnets, ordered alloys and semimetals, every crystal of over 24 atoms, and those with Pr, Nd or a noble gas. Eleven electron barriers with those metals, seven of them Cr's, were then 0.77 eV off, or 0.43 without Cr on BN, which was 2.2 eV too low. Three more were stopped unfinished.", "properties": {"electron barrier": {"bar": "missed, with an error in a change of substrate of 0.63 eV, against a bar of 0.40 and 1.31 for predicting no change", "least_change_taken_as_resolved": "0.65 eV"}, "hole barrier": {"bar": "missed, with an error in a change of substrate of 0.80 eV, against a bar of 0.40 and 1.71 for predicting no change", "least_change_taken_as_resolved": "0.8 eV"}}, "failed": {"a barrier's change between two metals on one substrate": "an error of 0.44 eV, against a bar of 0.40 and 0.38 for predicting no change", "work of separation": "an error in a change of 1.04 J/m², against a bar of 0.45 and 0.54 for predicting no change"}}, "known_limit": "Against measurements of liquid metals on crystals with a gap, this method's works of separation did worse than predicting no change. They are those of ideal, clean faces, and can be many times the measured ones, above all on diamond, SiC and nitrides. Where our DFT code holds a lanthanide's 4f shell in the core, it uses pslibrary's PAW files with an added f projector. That projector was set by agreement with VASP, so a repeat in VASP isn't wholly independent.", "warnings": ["The 4f electrons of Tm are held in the core, as for a trivalent atom, by pslibrary's PAW files with an added f projector that was set by agreement with VASP.", "Nothing tests how far the two crystals would react in time, or whether this interface could be grown. Other faces, endings or oxygen contents can give very different values."], "substrate": {"formula": "ZrO2", "space_group": "P4_2/nmc", "lattice_lengths_A": [3.596, 3.596, 5.201], "face": "(001)", "cells_in_the_ending": 1, "outer_planes_before_relaxing": "O, Zr at 1.0 Å, O at 2.1 Å, O at 2.6 Å", "on_the_relaxed_bare_face": "each element's outermost atom lies at a depth of 0.0 Å for O and 0.9 Å for Zr", "hse06_gap_eV": 5.69, "r2scan_rvv10_gap_without_spin_orbit_coupling_eV": 4.58, "spin_orbit_coupling_included": true, "bare_ionisation_energy_eV": 8.9, "bare_electron_affinity_eV": 3.2}, "film": {"formula": "TmAu", "space_group": "Pm-3m", "lattice_lengths_A": [3.51, 3.51, 3.51], "face": "(110)", "cells_in_the_ending": 1, "outer_planes_before_relaxing": "TmAu, TmAu at 2.5 Å", "on_the_relaxed_bare_face": "each element's outermost atom lies at a depth of 0.0 Å for Tm and 0.2 Å for Au", "note": "The lattice lengths are the unstrained crystal's, and the bare levels the strained film's.", "bare_work_function_eV": 3.62}, "fit": "3 cells of TmAu(110) on 4 of ZrO₂(001), with [1-10] along [110], in 51.7 Å² and 114 atoms; the film is strained by +2.5% and −3.4% in the plane and +0.8% along its normal", "values": {"electron_barrier_eV": 0.8, "hole_barrier_eV": 4.89, "work_of_separation_J_per_m2": 1.79, "shortest_distance_across_A": 2.14, "interface_dipole_eV": -0.39}, "standard_errors": {}, "definitions": {"electron_barrier_eV": "The substrate's conduction edge less the Fermi level.", "hole_barrier_eV": "The Fermi level less the substrate's valence edge.", "work_of_separation_J_per_m2": "The energy to part the interface into two relaxed slabs, with the film still strained.", "shortest_distance_across_A": "The shortest distance between an atom of the substrate and one of the film.", "interface_dipole_eV": "How far joining raises the film's levels against the substrate's, from where a common vacuum level puts them."}, "search": ["the learned potential PET-MAD, with D3's dispersion, relaxed 32 placings, and has a work of separation of 1.72 J/m² for this one", "ZrO₂ ends, before relaxing and in one cell of its face, in O, Zr at 1.0 Å, O at 2.1 Å, O at 2.6 Å", "TmAu ends, before relaxing and in one cell of its face, in TmAu, TmAu at 2.5 Å", "the potential has no spin, and was given Y in place of Tm"], "other_endings": [], "bonding": "shortest distance across 2.14 Å (Tm–O, the film's atom first); contacts within 1.17 times their covalent radii and 0.7 Å of both atoms' shortest: Tm–O 9.7 per nm² at 2.14–2.49 Å, Au–Zr 3.9 per nm² at 2.93–3.10 Å", "structure": {"cell_A": [[3.596, 3.596, 0.0], [-7.192, 7.192, 0.0], [0.0, 0.0, 44.8]], "symbols": "O Zr O O Zr O O Zr O O Zr O O Zr O O Zr O O Zr O O Zr O O Zr O O Zr O O Zr O O Zr O O Zr O O Zr O O Zr O O Zr O O Zr O O Zr O O Zr O O Zr O O Zr O O Zr O O Zr O O Zr O O Zr O O Zr O O Zr O O Zr O Tm Au Tm Au Tm Au Tm Au Tm Au Tm Au Tm Au Tm Au Tm Au Tm Au Tm Au Tm Au Tm Au Tm Au Tm Au", "substrate_atoms": 84, "positions_from_the_learned_potential_A": [[-1.82, 3.6, 7.29], [-1.81, 5.4, 8.24], [-3.61, 5.4, 9.17], [-1.81, 3.6, 9.91], [-0.02, 7.19, 10.88], [-3.6, 5.4, 11.88], [-1.8, 3.6, 12.49], [-1.8, 5.39, 13.5], [-3.6, 5.39, 14.54], [-1.8, 3.6, 15.06], [-3.6, 3.6, 16.1], [-3.6, 5.39, 17.14], [-1.8, 3.6, 17.66], [-1.8, 5.39, 18.7], [-3.58, 5.76, 19.64], [-1.9, 3.7, 20.35], [-0.01, 7.11, 21.49], [-3.33, 5.46, 22.21], [-2.13, 3.39, 23.28], [-1.91, 5.38, 23.85], [-3.71, 5.78, 24.81], [-1.82, 7.2, 7.29], [-1.81, 9.0, 8.24], [-3.61, 9.0, 9.17], [-1.81, 7.2, 9.91], [-3.61, 7.19, 10.88], [-3.6, 8.99, 11.88], [-1.8, 7.19, 12.49], [-5.39, 5.39, 13.5], [-3.6, 8.99, 14.54], [-1.8, 7.19, 15.06], [-3.6, 7.19, 16.1], [-3.6, 8.99, 17.14], [-1.8, 7.19, 17.66], [-5.39, 5.39, 18.7], [-3.59, 9.13, 19.81], [-1.7, 7.45, 20.4], [-3.56, 7.2, 21.22], [-3.75, 8.91, 22.43], [-1.65, 7.35, 23.22], [-2.04, 8.99, 24.29], [-4.05, 8.61, 25.18], [-5.41, 7.2, 7.29], [1.78, 1.8, 8.24], [-0.02, 1.81, 9.17], [-5.41, 7.2, 9.91], [3.58, 3.6, 10.88], [-0.01, 1.8, 11.88], [-5.4, 7.19, 12.49], [1.8, 1.8, 13.5], [0.0, 1.8, 14.54], [-5.39, 7.19, 15.06], [0.0, 0.0, 16.1], [0.0, 1.8, 17.14], [-5.39, 7.19, 17.66], [1.8, 1.8, 18.7], [0.0, 2.05, 19.68], [-5.43, 7.39, 20.4], [-7.17, 7.17, 21.44], [0.19, 1.95, 22.28], [-5.66, 7.06, 23.14], [1.72, 1.82, 23.72], [0.27, 2.15, 25.1], [1.78, 3.6, 7.29], [1.78, 5.4, 8.24], [-0.02, 5.4, 9.17], [1.78, 3.6, 9.91], [-0.02, 3.6, 10.88], [-0.01, 5.4, 11.88], [1.8, 3.6, 12.49], [-1.8, 1.8, 13.5], [0.0, 5.39, 14.54], [1.8, 3.6, 15.06], [0.0, 3.6, 16.1], [0.0, 5.39, 17.14], [1.8, 3.6, 17.66], [-1.8, 1.8, 18.7], [-0.02, 5.46, 19.78], [1.86, 3.82, 20.42], [-0.03, 3.65, 21.17], [-0.35, 5.28, 22.33], [2.09, 3.8, 23.26], [1.79, 5.39, 24.43], [-0.16, 5.02, 24.91], [-0.76, 4.32, 37.51], [-0.17, 7.31, 37.24], [1.04, 6.11, 34.83], [-1.96, 5.52, 34.98], [-0.75, 4.32, 32.27], [-0.15, 7.31, 32.27], [1.02, 6.14, 29.73], [-2.0, 5.54, 29.44], [-0.68, 4.33, 26.93], [-0.19, 7.32, 27.32], [-3.16, 6.72, 37.51], [-2.56, 9.71, 37.24], [-1.36, 8.51, 34.83], [-4.36, 7.91, 34.98], [-3.15, 6.71, 32.27], [-2.55, 9.71, 32.27], [-1.35, 8.5, 29.72], [-4.32, 7.93, 29.5], [-3.28, 6.72, 26.77], [-6.09, 6.13, 27.41], [1.64, 1.92, 37.51], [2.23, 4.92, 37.24], [3.43, 3.71, 34.83], [0.44, 3.12, 34.98], [1.65, 1.92, 32.27], [2.25, 4.92, 32.27], [3.44, 3.71, 29.78], [0.43, 3.08, 29.54], [1.62, 1.9, 26.95], [2.17, 4.88, 27.41]], "relaxed_positions_A": [[-1.82, 3.6, 7.29], [-1.81, 5.4, 8.24], [-3.61, 5.4, 9.17], [-1.81, 3.6, 9.91], [-0.02, 7.19, 10.88], [-3.6, 5.4, 11.88], [-1.8, 3.6, 12.49], [-1.8, 5.39, 13.5], [-3.6, 5.39, 14.54], [-1.8, 3.6, 15.06], [-3.6, 3.6, 16.1], [-3.6, 5.39, 17.14], [-1.8, 3.6, 17.66], [-1.8, 5.39, 18.7], [-3.58, 5.63, 19.64], [-1.9, 3.57, 20.34], [-0.01, 7.12, 21.53], [-3.28, 5.43, 22.19], [-2.13, 3.38, 23.3], [-1.87, 5.39, 23.89], [-3.72, 5.84, 24.75], [-1.82, 7.2, 7.29], [-1.81, 9.0, 8.24], [-3.61, 9.0, 9.17], [-1.81, 7.2, 9.91], [-3.61, 7.19, 10.88], [-3.6, 8.99, 11.88], [-1.8, 7.19, 12.49], [-5.39, 5.39, 13.5], [-3.6, 8.99, 14.54], [-1.8, 7.19, 15.06], [-3.6, 7.19, 16.1], [-3.6, 8.99, 17.14], [-1.8, 7.19, 17.66], [-5.39, 5.39, 18.7], [-3.59, 9.02, 19.75], [-1.7, 7.31, 20.35], [-3.57, 7.16, 21.23], [-3.69, 8.89, 22.38], [-1.6, 7.33, 23.17], [-2.01, 8.97, 24.27], [-4.08, 8.59, 25.18], [-5.41, 7.2, 7.29], [1.78, 1.8, 8.24], [-0.02, 1.81, 9.17], [-5.41, 7.2, 9.91], [3.58, 3.6, 10.88], [-0.01, 1.8, 11.88], [-5.4, 7.19, 12.49], [1.8, 1.8, 13.5], [0.0, 1.8, 14.54], [-5.39, 7.19, 15.06], [0.0, 0.0, 16.1], [0.0, 1.8, 17.14], [-5.39, 7.19, 17.66], [1.8, 1.8, 18.7], [0.0, 1.92, 19.67], [-5.43, 7.27, 20.33], [-7.17, 7.16, 21.42], [0.18, 1.9, 22.25], [-5.58, 7.02, 23.02], [1.76, 1.77, 23.68], [0.31, 1.98, 25.04], [1.78, 3.6, 7.29], [1.78, 5.4, 8.24], [-0.02, 5.4, 9.17], [1.78, 3.6, 9.91], [-0.02, 3.6, 10.88], [-0.01, 5.4, 11.88], [1.8, 3.6, 12.49], [-1.8, 1.8, 13.5], [0.0, 5.39, 14.54], [1.8, 3.6, 15.06], [0.0, 3.6, 16.1], [0.0, 5.39, 17.14], [1.8, 3.6, 17.66], [-1.8, 1.8, 18.7], [-0.02, 5.32, 19.71], [1.85, 3.67, 20.34], [-0.02, 3.61, 21.18], [-0.32, 5.25, 22.29], [2.07, 3.74, 23.15], [1.82, 5.33, 24.39], [-0.11, 4.86, 24.88], [-0.79, 4.39, 37.18], [-0.19, 7.39, 36.91], [1.01, 6.19, 34.5], [-1.99, 5.59, 34.66], [-0.78, 4.39, 31.94], [-0.18, 7.39, 31.94], [1.01, 6.24, 29.5], [-2.02, 5.63, 29.38], [-0.69, 4.46, 26.9], [-0.26, 7.37, 27.11], [-3.19, 6.79, 37.18], [-2.59, 9.79, 36.91], [-1.39, 8.58, 34.5], [-4.39, 7.99, 34.66], [-3.18, 6.79, 31.94], [-2.58, 9.79, 31.94], [-1.38, 8.57, 29.48], [-4.32, 8.02, 29.41], [-3.31, 6.76, 26.67], [-6.1, 6.17, 27.23], [1.61, 2.0, 37.18], [2.2, 4.99, 36.91], [3.41, 3.79, 34.5], [0.41, 3.19, 34.66], [1.62, 2.0, 31.94], [2.22, 4.99, 31.94], [3.41, 3.77, 29.54], [0.4, 3.11, 29.43], [1.58, 1.93, 26.87], [2.15, 4.98, 27.28]], "largest_force_eV_per_A": 0.054}, "run_times": ["structure search with the learned potential PET-MAD and D3 (114 atoms): 185 s on 16 vCPUs (Intel Xeon).", "r²SCAN+rVV10 potentials and edges of a bulk crystal in our DFT code (6 atoms): 4 s on 16 vCPUs (AMD EPYC).", "HSE06 band edges of a bulk crystal in our DFT code (6 atoms): 6 s on 16 vCPUs (AMD EPYC).", "r²SCAN+rVV10 relaxation of a slab in our DFT code, 3 runs (30 to 114 atoms): 91 to 351 s each on 16 vCPUs (Intel Xeon).", "r²SCAN+rVV10 single point of a slab in our DFT code, 3 runs (30 to 114 atoms): 55 to 493 s each on 16 vCPUs (Intel Xeon)."]}